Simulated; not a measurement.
{"property": "nucleation of a metal on a surface: a small cluster, flat against heaped", "metal": "Al", "atoms": 4, "substrate": "bare monoclinic HfO₂(-111)", "series": ["Al clusters on bare monoclinic HfO₂(-111), by the number of atoms", "Clusters of 4 atoms on bare monoclinic HfO₂(-111), by the metal", "Clusters of 4 Al atoms, by the substrate"], "slab": "The slab was cut from the bulk crystal, with 3 trilayers, of which the lowest is held. Its back is bare and relaxed. Its cell has 108 atoms.", "method": "Plane-wave PAW DFT, with a dipole correction, a 2×2 k-mesh and 0.03 eV of Gaussian smearing, from which the energies are extrapolated to none. r²SCAN+rVV10 (cutoff 570 eV) chose the structures. PBEsol (510 eV) and rev-vdW-DF2 (510 eV) relaxed those again wherever they give a value, with no wider search. All are on r²SCAN+rVV10's lattice. HSE06+D3(BJ) (510 eV) gives single points on r²SCAN+rVV10's structures. In the DFT code each final energy had a search for lower electronic states with collinear spins, which doesn't try every magnetic order. There is no spin–orbit, zero-point or thermal term, and no vibrations were calculated. The free atom is in each method's lowest state, which needn't be the real atom's.", "search": "The learned potentials PET-MAD-S v1.6.0 and PET-OMat-S v1.0.0 (with D3) and a third one relaxed 490 random, grown and altered starts, and any that split or came within 4.3 Å of its periodic image was dropped. r²SCAN+rVV10 at 450 eV on a 1×1 k-mesh shifted off Γ began to relax 27 of their low structures, and went on with 9, of which 4 had the full settings. A potential also chose some of the relaxations' steps, but every structure here ends on DFT's own forces (at most 0.06 eV/Å, or 0.08 in the other relaxed methods).", "definitions": "A cluster is heaped if an atom sits on top of others, or stands over 1.2 Å above one and clearly further from the slab, so an upright one counts. Any other is called flat, and can be tilted, puckered or even three-dimensional. Either may be a saddle. One under which a bond of the slab has parted counts apart, as reacted. Reactions, alloying and defects weren't searched for. But for their difference, the energies are of the lower of flat and heaped, and a positive binding is a gain.", "known_errors": "This method missed our own marks against measurements. In r²SCAN+rVV10, dimers' binding on metals had a median error of 47% (0.09 eV; always guessing the measured median gives 34%), too strong in 6 of 14, with the right sign in 10 of 11 changes over 0.1 eV. Lone atoms' binding, nearly all on metals, had a median error of 26% (0.53 eV; always guessing the measured median gives 15%), too strong in 21 of 26, with the right sign in 48 of 62 changes over 0.1 eV. Whether the flat cluster of six is the lower gave the observed wetting in 50 of 59 pairs, and wrongly said 'wets' in 9 and 'does not wet' in 0, while guessing that metals alone are wetted gets 50. No nitride, silica or passivated face was among these. A search of twice the effort from another seed, on 25 random pairs of this sort, ended over 0.1 eV lower for 8 of 129 structures and as much higher for 1 (by at most 1.2 eV, or 11% of that one's binding against free atoms). It found 6 forms that the first hadn't, and missed 3. With a denser mesh (and a metal one layer thicker) or a wider sheet, the binding per atom of 12 clusters of four against free atoms moved by at most 0.09 eV (2%). Heaped less flat moved by at most 0.11 eV (10% of its mean size), but for one case whose new search missed the lowest heap, by 2.0 eV.", "doubts": ["Some of these results are doubtful; see the notes after them."], "energies_eV": {"heaped less flat, for the whole cluster (positive if flat is lower)": {"r²SCAN+rVV10": 0.22, "PBEsol": 0.29, "rev-vdW-DF2": 0.45, "HSE06+D3(BJ)": 0.26}, "binding per atom, against lone adatoms": {"r²SCAN+rVV10": 0.45, "PBEsol": 0.5, "rev-vdW-DF2": 0.44, "HSE06+D3(BJ)": 0.49}, "binding of the last atom, against a lone adatom": {"r²SCAN+rVV10": 0.83, "PBEsol": 0.95, "rev-vdW-DF2": 0.89}, "energy per atom over the bulk metal": {"r²SCAN+rVV10": 0.87, "PBEsol": 0.92, "rev-vdW-DF2": 0.76}, "binding per atom, against free atoms": {"r²SCAN+rVV10": 2.87, "PBEsol": 2.89, "rev-vdW-DF2": 2.59, "HSE06+D3(BJ)": 2.86}, "binding against two clusters, of 2 and 2 atoms": {"r²SCAN+rVV10": 1.35, "PBEsol": 1.32, "rev-vdW-DF2": 1.44, "HSE06+D3(BJ)": 1.35}}, "agreement_on_the_sign": {"heaped less flat, for the whole cluster (positive if flat is lower)": "all 4 methods agree", "binding per atom, against lone adatoms": "all 4 methods agree"}, "structures_in_r²SCAN+rVV10": {"surface_cell_ang": [[11.87, 0.0], [-4.94, 11.03]], "flat": {"shape": "planar", "raised_atoms": 0, "distances_between_neighbours_ang": [2.53, 2.54, 2.6, 2.73], "each_atom's_nearest_in_the_slab_ang": ["O 3.03, Hf 3.18, Hf 3.20, O 3.26", "O 1.87, O 2.05", "O 1.80", "O 1.95"], "heights_over_the_clean_slab's_highest_atom_but_H_ang": [1.48, 0.93, 1.17, 1.11], "largest_move_of_a_slab_atom_but_H_ang": 0.62, "bader_charge_e": 1.47, "atoms'_Hirshfeld_moments_muB": [0.0, 0.0, 0.0, 0.0], "moment_of_the_cell_muB": 0.0, "highest_filled_and_lowest_empty_level_on_the_mesh_from_the_vacuum_eV": [-4.56, -3.51], "binding_within_the_cluster_lifted_off_and_frozen_eV": 5.83, "binding_of_that_frozen_cluster_to_the_slab_eV": 5.65, "distance_to_its_periodic_image_ang": 7.4, "atoms_from_its_middle_ang": ["Al 0.56 0.26 0.31", "Al 2.70 -1.34 -0.24", "Al -1.45 1.79 -0.01", "Al -1.82 -0.71 -0.06"], "nearest_slab_atoms_ang": ["O -1.51 3.21 -1.11", "O 4.05 -0.39 -1.12", "O -2.26 -1.28 -1.87", "O 1.70 -1.28 -2.04", "Hf 2.61 0.82 -2.09", "Hf -0.33 -0.76 -2.56", "Hf 2.06 -3.36 -2.26", "O 4.07 -2.74 -2.48", "O -1.65 1.02 -2.92", "Hf -3.56 0.48 -2.29", "Hf -0.31 2.57 -2.76", "O 1.52 2.65 -1.71", "O -4.16 2.51 -1.73", "O -4.76 -1.16 -1.69"]}, "heaped": {"shape": "three-dimensional", "raised_atoms": 1, "distances_between_neighbours_ang": [2.49, 2.53, 2.61, 2.63, 2.84], "each_atom's_nearest_in_the_slab_ang": ["Hf 2.88, O 3.14", "O 1.81, O 1.97", "O 1.82, O 1.98", "O 3.42"], "heights_over_the_clean_slab's_highest_atom_but_H_ang": [1.49, 0.66, 0.76, 2.18], "largest_move_of_a_slab_atom_but_H_ang": 0.52, "atoms'_Hirshfeld_moments_muB": [-0.4, -0.1, 0.1, 0.5], "moment_of_the_cell_muB": 0.0, "highest_filled_and_lowest_empty_level_on_the_mesh_from_the_vacuum_eV": [-4.43, -3.41], "binding_within_the_cluster_lifted_off_and_frozen_eV": 6.35, "binding_of_that_frozen_cluster_to_the_slab_eV": 4.92, "distance_to_its_periodic_image_ang": 9.0, "atoms_from_its_middle_ang": ["Al 1.57 0.00 0.22", "Al -0.18 1.75 -0.61", "Al -0.21 -1.80 -0.51", "Al -1.18 0.05 0.90"], "nearest_slab_atoms_ang": ["O -0.01 3.45 -1.19", "O -0.56 -3.46 -1.17", "O -0.16 1.29 -2.53", "O -0.88 -1.19 -2.27", "Hf 1.17 -0.52 -2.58", "Hf 1.24 2.88 -2.85", "Hf -2.19 0.60 -2.33", "Hf -2.30 -2.82 -2.25", "O -2.71 2.77 -1.82", "O 3.19 -1.06 -2.25", "O 1.44 -2.58 -3.19"]}}, "states_in_HSE06+D3(BJ)": {"flat": {"moment_of_the_cell_muB": 0.0, "highest_filled_and_lowest_empty_level_on_the_mesh_from_the_vacuum_eV": [-4.69, -3.23]}, "heaped": {"moment_of_the_cell_muB": 0.0, "highest_filled_and_lowest_empty_level_on_the_mesh_from_the_vacuum_eV": [-4.53, -3.25]}, "clean slab": {"band_edges_from_the_vacuum_on_a_2x2_mesh_through_Gamma_eV": [-7.52, -1.91]}, "D3's_part_of_heaped_less_flat_which_can_jump_with_coordination_eV": 0.06}, "lone_adatom": {"binding_against_the_free_atom_eV": {"r²SCAN+rVV10": 2.42, "PBEsol": 2.38, "rev-vdW-DF2": 2.15, "HSE06+D3(BJ)": 2.37}, "in_r²SCAN+rVV10": {"each_atom's_nearest_in_the_slab_ang": ["O 1.85, O 2.13"], "heights_over_the_clean_slab's_highest_atom_but_H_ang": [0.69], "largest_move_of_a_slab_atom_but_H_ang": 0.27, "bader_charge_e": 0.68, "atoms'_Hirshfeld_moments_muB": [0.2], "moment_of_the_cell_muB": 1.0, "highest_filled_and_lowest_empty_level_on_the_mesh_from_the_vacuum_eV": [-4.14, -3.0]}}, "free_atom's_unpaired_electrons": {"r²SCAN+rVV10": 1.0, "PBEsol": 1.0, "rev-vdW-DF2": 1.0, "HSE06+D3(BJ)": 1.0}, "bulk_metal_cohesive_energy_eV": {"r²SCAN+rVV10": 3.74, "PBEsol": 3.81, "rev-vdW-DF2": 3.35}, "clean_slab_in_r²SCAN+rVV10": {"band_edges_from_the_vacuum_on_a_2x2_mesh_through_Gamma_eV": [-6.84, -2.35]}, "other_runs": "Those of the lone adatom, the clean slab and the other references are in this pair's record of two atoms, and each smaller cluster's in its own.", "notes_on_the_results": {"doubts": ["With 1 Al a reacted structure lies lower in r²SCAN+rVV10, so the intact ones that the energies use are only metastable."]}, "run_times": ["relaxations with a learned potential, and not DFT, 5 runs (112 atoms): 2 to 23 s each on one shared H100.", "search for a cluster's structures on the learned potential PET-MAD-S v1.6.0 (112 atoms): 550 s on 8 vCPUs (Intel Xeon).", "search for a cluster's structures on the learned potential PET-OMat-S v1.0.0 (112 atoms): 568 s on 8 vCPUs (Intel Xeon).", "r²SCAN+rVV10 points of a first look at a cluster, in the DFT code, 12 runs (112 atoms): 203 to 1,420 s each on 8 vCPUs (AMD EPYC, Intel Xeon).", "r²SCAN+rVV10 points of a first look at a cluster (first steps chosen on PET-OMat-S v1.0.0, corrected to them), in the DFT code, 6 runs (112 atoms): 265 to 1,161 s each on 8 vCPUs (AMD EPYC, Intel Xeon).", "r²SCAN+rVV10 points of a first look at a cluster (first steps chosen on PET-MAD-S v1.6.0, corrected to them), in the DFT code, 9 runs (112 atoms): 286 to 2,238 s each on 8 vCPUs (AMD EPYC, Intel Xeon).", "r²SCAN+rVV10 points that relax a cluster, in the DFT code, 6 runs (112 atoms): 72 to 3,097 s each on 8 vCPUs (AMD EPYC, Intel Xeon).", "r²SCAN+rVV10 points that relax a cluster (first steps chosen on PET-OMat-S v1.0.0, corrected to them), in the DFT code, 3 runs (112 atoms): 340 to 684 s each on 8 vCPUs (AMD EPYC, Intel Xeon).", "r²SCAN+rVV10 points that relax a cluster, with the search for lower states, in the DFT code, 4 runs (112 atoms): 2,084 to 3,740 s each on 16 vCPUs (Intel Xeon).", "PBEsol points that relax a cluster, with the search for lower states, in the DFT code, 2 runs (112 atoms): 669 to 1,166 s each on 16 vCPUs (AMD EPYC, Intel Xeon).", "rev-vdW-DF2 points that relax a cluster, with the search for lower states, in the DFT code, 2 runs (112 atoms): 841 to 2,248 s each on 16 vCPUs (AMD EPYC 9755, Intel Xeon).", "HSE06+D3(BJ) single point, with no result as it ran out of memory: 2,808 s on 32 vCPUs (AMD EPYC).", "HSE06+D3(BJ) single point of a cluster on its slab, with the search for lower states, in the DFT code (112 atoms): 6,382 s on 60 vCPUs (Intel Xeon).", "r²SCAN+rVV10 single points of a cluster lifted off its slab, with the search for lower states, in the DFT code, 2 runs (4 atoms): 139 to 705 s each on 8 vCPUs (AMD EPYC, Intel Xeon).", "HSE06+D3(BJ) single point of a cluster on its slab, with the search for lower states, in the DFT code (112 atoms): 3,479 s on 32 vCPUs (Intel Xeon)."]}